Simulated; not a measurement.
{"series": "Ordered monolayers: R = octadecyl; bare Mo(110); 4.09 molecules per nm²", "what_changes": "the head", "about": "These values are gathered from the members' own records, and the series may have further members that aren't given here. A pair of members is compared in the methods that have both. The methods disagree on it if two put it in opposite orders, each by more than any stated margin, and it's otherwise too close to tell if one is within that margin. Signs are counted likewise. A percentage is null where the mean size is within the margin. Agreement between methods doesn't show that they're right.", "quantities": [{"quantity": "the energy of the equation, per molecule, in eV", "methods_and_checks": ["Plane-wave PAW DFT in VASP 6.6.1, at 0 K with no vibrations. rev-vdW-DF2 relaxed the structures, and r²SCAN+rVV10, optB88-vdW and BEEF-vdW are single points on those. These calculations missed our marks against measured monolayers, as their changes of work function are off by 69 to 87%, mostly too negative, and their energies are unchecked. A second, harder search of 55 random layers found a packing over 0.1 eV lower for 3 of them, by up to 0.3 eV (16%). It moved their changes of work function, which depend strongly on the packing, by about 0.14 eV (12%) on average, and by up to 1.6 eV."], "members": [{"member": "R–COOH → RCOO* + ½ H₂", "note": "A carboxylate has bent over, and binds through its carbon too, with two single C–O bonds. Its dipole is unlike the upright form's.", "rev-vdW-DF2": -3.79, "r²SCAN+rVV10": -3.96, "optB88-vdW": -4.45, "BEEF-vdW": -2.79}, {"member": "R–C≡CH → RCC* + ½ H₂", "rev-vdW-DF2": -4.81, "r²SCAN+rVV10": -5.05, "optB88-vdW": -5.23, "BEEF-vdW": -4.2}, {"member": "R–NH₂ → RNH₂*", "rev-vdW-DF2": -2.53, "r²SCAN+rVV10": -2.63, "optB88-vdW": -3.15, "BEEF-vdW": -1.86}, {"member": "R–OH → RO* + ½ H₂", "rev-vdW-DF2": -3.15, "r²SCAN+rVV10": -3.26, "optB88-vdW": -3.8, "BEEF-vdW": -2.59}, {"member": "R–PO(OH)₂ → RPO₃* + H₂", "rev-vdW-DF2": -4.69, "r²SCAN+rVV10": -4.89, "optB88-vdW": -5.44, "BEEF-vdW": -4.02}, {"member": "R–PO(OH)₂ → RPO₃H* + ½ H₂", "rev-vdW-DF2": -4.18, "r²SCAN+rVV10": -4.44, "optB88-vdW": -4.93, "BEEF-vdW": -3.27}, {"member": "R–SH → RS* + ½ H₂", "rev-vdW-DF2": -3.95, "r²SCAN+rVV10": -4.13, "optB88-vdW": -4.47, "BEEF-vdW": -3.39}, {"member": "R–SO₃H → RSO₃* + ½ H₂", "rev-vdW-DF2": -3.9, "r²SCAN+rVV10": -4.15, "optB88-vdW": -4.63, "BEEF-vdW": -3.2}], "agreement": {"margin": 0.1, "all methods": {"on_each_member's_sign": {"agree": 8, "disagree": 0}, "on_each_pair's_order": {"agree": 23, "disagree": 3, "too_close_to_tell": 2}}, "r²SCAN+rVV10 against rev-vdW-DF2": {"on_each_member's_sign": {"agree": 8, "disagree": 0}, "on_each_pair's_order": {"agree": 27, "disagree": 0, "too_close_to_tell": 1}, "mean_difference": -0.189, "mean_absolute_difference_as_percent_of_the_mean_size": 4.9, "mean_absolute_difference_in_changes_between_members_as_percent_of_their_mean_size": 8.2}, "optB88-vdW against rev-vdW-DF2": {"on_each_member's_sign": {"agree": 8, "disagree": 0}, "on_each_pair's_order": {"agree": 25, "disagree": 1, "too_close_to_tell": 2}, "mean_difference": -0.638, "mean_absolute_difference_as_percent_of_the_mean_size": 16.5, "mean_absolute_difference_in_changes_between_members_as_percent_of_their_mean_size": 15.3}, "BEEF-vdW against rev-vdW-DF2": {"on_each_member's_sign": {"agree": 8, "disagree": 0}, "on_each_pair's_order": {"agree": 25, "disagree": 1, "too_close_to_tell": 2}, "mean_difference": 0.71, "mean_absolute_difference_as_percent_of_the_mean_size": 18.3, "mean_absolute_difference_in_changes_between_members_as_percent_of_their_mean_size": 20.5}}}, {"quantity": "the change of work function, in eV", "methods_and_checks": ["Plane-wave PAW DFT in VASP 6.6.1, at 0 K with no vibrations. rev-vdW-DF2 relaxed the structures, and r²SCAN+rVV10, optB88-vdW and BEEF-vdW are single points on those. These calculations missed our marks against measured monolayers, as their changes of work function are off by 69 to 87%, mostly too negative, and their energies are unchecked. A second, harder search of 55 random layers found a packing over 0.1 eV lower for 3 of them, by up to 0.3 eV (16%). It moved their changes of work function, which depend strongly on the packing, by about 0.14 eV (12%) on average, and by up to 1.6 eV."], "members": [{"member": "R–COOH → RCOO* + ½ H₂", "note": "A carboxylate has bent over, and binds through its carbon too, with two single C–O bonds. Its dipole is unlike the upright form's.", "rev-vdW-DF2": -0.89, "r²SCAN+rVV10": -0.95, "optB88-vdW": -0.83, "BEEF-vdW": -0.72}, {"member": "R–C≡CH → RCC* + ½ H₂", "rev-vdW-DF2": -0.89, "r²SCAN+rVV10": -0.93, "optB88-vdW": -0.86, "BEEF-vdW": -0.75}, {"member": "R–NH₂ → RNH₂*", "rev-vdW-DF2": -2.51, "r²SCAN+rVV10": -2.64, "optB88-vdW": -2.51, "BEEF-vdW": -2.47}, {"member": "R–OH → RO* + ½ H₂", "rev-vdW-DF2": -1.98, "r²SCAN+rVV10": -2.06, "optB88-vdW": -1.97, "BEEF-vdW": -1.88}, {"member": "R–PO(OH)₂ → RPO₃* + H₂", "rev-vdW-DF2": -1.54, "r²SCAN+rVV10": -1.54, "optB88-vdW": -1.48, "BEEF-vdW": -1.32}, {"member": "R–PO(OH)₂ → RPO₃H* + ½ H₂", "rev-vdW-DF2": -1.99, "r²SCAN+rVV10": -2.09, "optB88-vdW": -1.97, "BEEF-vdW": -1.87}, {"member": "R–SH → RS* + ½ H₂", "rev-vdW-DF2": -1.96, "r²SCAN+rVV10": -2.03, "optB88-vdW": -1.93, "BEEF-vdW": -1.81}, {"member": "R–SO₃H → RSO₃* + ½ H₂", "rev-vdW-DF2": -2.92, "r²SCAN+rVV10": -3.02, "optB88-vdW": -2.89, "BEEF-vdW": -2.74}], "agreement": {"margin": 0.3, "all methods": {"on_each_member's_sign": {"agree": 8, "disagree": 0}, "on_each_pair's_order": {"agree": 23, "disagree": 0, "too_close_to_tell": 5}}, "r²SCAN+rVV10 against rev-vdW-DF2": {"on_each_member's_sign": {"agree": 8, "disagree": 0}, "on_each_pair's_order": {"agree": 24, "disagree": 0, "too_close_to_tell": 4}, "mean_difference": -0.0725, "mean_absolute_difference_as_percent_of_the_mean_size": 4.0, "mean_absolute_difference_in_changes_between_members_as_percent_of_their_mean_size": 5.7}, "optB88-vdW against rev-vdW-DF2": {"on_each_member's_sign": {"agree": 8, "disagree": 0}, "on_each_pair's_order": {"agree": 24, "disagree": 0, "too_close_to_tell": 4}, "mean_difference": 0.03, "mean_absolute_difference_as_percent_of_the_mean_size": 1.6, "mean_absolute_difference_in_changes_between_members_as_percent_of_their_mean_size": 3.0}, "BEEF-vdW against rev-vdW-DF2": {"on_each_member's_sign": {"agree": 8, "disagree": 0}, "on_each_pair's_order": {"agree": 23, "disagree": 0, "too_close_to_tell": 5}, "mean_difference": 0.14, "mean_absolute_difference_as_percent_of_the_mean_size": 7.6, "mean_absolute_difference_in_changes_between_members_as_percent_of_their_mean_size": 7.7}}}]}